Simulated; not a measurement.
{"property": "segregation of a dopant, solute or vacancy to a planar fault", "host": "AlN", "host_structure": "zinc-blende", "fault": "intrinsic stacking fault on (1 1 1)", "guest": "S on a site of N, at a charge of +1", "series": ["Guests on sites of N at the intrinsic stacking fault on (1 1 1) in zinc-blende AlN"], "definition": "A segregation energy is that of the cell with the guest at a site, less that with it at the reference, 12.9 Å from the fault's middle. A negative one means that the fault binds the guest. The cell has a uniform background of opposite charge, and no free carriers. The record is for this charge alone, which needn't be the stable one. The fault is polar: in r²SCAN an electron's potential energy steps by +0.516 eV across it, as the height rises towards the cation face. So a positive guest lies 0.516 eV higher anywhere below the fault, until free carriers screen the step. Its energies are shifted to count from the crystal on the other side, with the repeated cell's own field taken out. Every method takes r²SCAN's step, so they agree more than they otherwise would. ", "method": "r²SCAN in VASP 6.6.1, with plane waves and PAW, in a fixed periodic cell of 264 sites, in which the faults lie 28 Å apart and the guest 10.7 Å from its images. The learned potential PET-MAD, which knows no charge, relaxed 24 starts, with the guest or its neighbours pushed off each site. r²SCAN relaxed every atom, from each ideal site, shaken and without symmetry. It took the PAW files N, Al and S, and our own optimiser moved the atoms. Any Bader charges are critic2's, on VASP's grid, and any moments are within the PAW spheres. The plane waves had a cutoff of 500 eV, with Gaussian smearing of 0.01 eV, and energies are taken to zero width. The k-mesh was 2×2×1, shifted off Γ. Each final structure was run with and without spin, unless it had closed shells and a gap of over 0.4 eV, and the lower state kept. HSE06 and PBEsol repeated the main sites as single points on r²SCAN's structures, at 500 and 500 eV. The structures were scaled by 1.002 for PBEsol, which brings the pure host to that functional's own volume. HSE06 began from r²SCAN's spin, at the one k-point (¼, ¼, ¼) and with a coarser grid for the orbitals, and its energies add r²SCAN's change from those to its own mesh and grid. There is no spin–orbit coupling, and no vibration or temperature. Neighbours are listed out to 2.31 Å, or to 1.22 times the nearest one's distance if that is more. The clean fault's and the perfect crystal's values are from smaller cells, with their own meshes and cutoffs. VASP's warning BRMIX is harmless where it comes from starting a charged cell with neutral atoms' densities.", "known_errors": "No segregation energy has been checked against a measurement. Wider or longer cells moved ten guests' energies by 0.003 eV (3%) on average, and at most by 0.019. A search with about three times the starts, and harder shakes, changed one of 32 cases drawn at random by over 0.01 eV: an interstitial H, by 0.08. None of those guests had a lone pair. Any checks and tests that are quoted were made in another program, our DFT code, on like cells. On 33 cases in semiconductors, the two programs' segregation energies differed on average by 0.005 eV (2%) in r²SCAN and 0.004 (2%) in HSE06, and at most by 0.04 of 1.5 eV.", "segregation_energy_on_the_site_nearest_the_fault's_middle_eV": {"r2SCAN": 0.507, "HSE06": 0.508, "PBEsol": 0.481}, "agreement": "The methods agree on the sign. They span 0.027, or 5% of their mean size.", "lowest_site_near_the_fault": {"height_ang": 4.71, "segregation_energy_eV": {"r2SCAN": -0.078, "HSE06": -0.085, "PBEsol": -0.072}}, "sites": [{"height_ang": -0.31, "segregation_energy_eV": {"r2SCAN": 0.507, "HSE06": 0.508, "PBEsol": 0.481}, "r2SCAN": {"without_the_guest": {"stacking": "hexagonal", "neighbours_ang": "4 Al at 1.886"}, "neighbours_ang": "3 Al at 2.202, 1 Al at 2.208", "move_off_the_site_ang": 0.02, "bader_charge_e": -1.7, "gap_on_a_mesh_that_misses_the_band_edges_eV": 4.14}}, {"height_ang": 2.19, "segregation_energy_eV": {"r2SCAN": 0.147, "HSE06": 0.151, "PBEsol": 0.143}, "r2SCAN": {"without_the_guest": {"stacking": "hexagonal", "neighbours_ang": "4 Al at 1.887"}, "neighbours_ang": "3 Al at 2.200, 1 Al at 2.237", "move_off_the_site_ang": 0.04, "bader_charge_e": -1.7, "gap_on_a_mesh_that_misses_the_band_edges_eV": 4.23}}, {"height_ang": -2.82, "segregation_energy_eV": {"r2SCAN": 0.542}, "r2SCAN": {"without_the_guest": {"stacking": "cubic", "neighbours_ang": "4 Al at 1.891"}, "neighbours_ang": "3 Al at 2.204, 1 Al at 2.210", "move_off_the_site_ang": 0.03, "bader_charge_e": -1.7, "gap_on_a_mesh_that_misses_the_band_edges_eV": 3.9}}, {"height_ang": 4.71, "segregation_energy_eV": {"r2SCAN": -0.078, "HSE06": -0.085, "PBEsol": -0.072}, "r2SCAN": {"without_the_guest": {"stacking": "cubic", "neighbours_ang": "3 Al at 1.890, 1 Al at 1.895"}, "neighbours_ang": "3 Al at 2.203, 1 Al at 2.242", "move_off_the_site_ang": 0.05, "bader_charge_e": -1.7, "gap_on_a_mesh_that_misses_the_band_edges_eV": 4.16}}, {"height_ang": 12.27, "segregation_energy_eV": {"r2SCAN": 0.003}, "r2SCAN": {"without_the_guest": {"stacking": "cubic", "neighbours_ang": "4 Al at 1.891"}, "neighbours_ang": "3 Al at 2.201, 1 Al at 2.214", "move_off_the_site_ang": 0.01, "bader_charge_e": -1.7, "gap_on_a_mesh_that_misses_the_band_edges_eV": 3.81}}, {"height_ang": -12.9, "role": "the reference", "stands_at_eV": 0.516, "r2SCAN": {"without_the_guest": {"stacking": "cubic", "neighbours_ang": "4 Al at 1.891"}, "neighbours_ang": "3 Al at 2.202, 1 Al at 2.214", "move_off_the_site_ang": 0.02, "bader_charge_e": -1.7, "gap_on_a_mesh_that_misses_the_band_edges_eV": 3.7}}], "clean_fault_r2SCAN": {"energy_mJ_per_m2": -166, "expansion_along_the_normal_ang": -0.045, "volume_for_each_site_ang3": 10.4}, "perfect_crystal_r2SCAN": {"space_group": "F-43m (216)", "unstrained_cell_to_which_the_indices_refer": {"a_ang": 4.368, "b_ang": 4.368, "c_ang": 4.368, "alpha": 90.0, "beta": 90.0, "gamma": 90.0}, "bulk_modulus_at_fixed_shape_and_sites_GPa": 212, "unstrained_gap_on_its_own_denser_mesh_eV": 3.94}, "structures_r2SCAN": {"about": "The atoms are those nearest the guest, in Å from it, with z along the fault's normal.", "cell_ang": [[9.265, -5.349, 0.0], [0.0, 10.698, 0.0], [0.0, 0.0, 27.693]], "at_a_height_of_-0.31_ang": ["S 0.000 0.000 0.000", "Al 1.794 1.035 0.748", "Al 0.000 -2.071 0.748", "Al -1.794 1.035 0.748", "Al 0.000 -0.001 -2.208", "N 1.577 2.713 0.012", "N -1.576 2.714 0.012", "N 3.139 0.008 0.012", "N -1.562 -2.722 0.012", "N 1.562 -2.722 0.012", "N -3.139 0.008 0.012", "N 1.573 0.907 -2.564", "N 0.000 -1.817 -2.564", "N -1.572 0.907 -2.564", "N 1.571 0.907 2.572", "N 0.000 -1.813 2.572", "N -1.571 0.907 2.572", "Al 0.000 0.000 3.155"], "at_the_reference": ["S 0.000 0.000 0.000", "Al -1.794 -1.036 0.747", "Al 1.794 -1.036 0.747", "Al 0.000 2.071 0.747", "Al 0.000 0.000 -2.214", "N 1.568 2.721 0.010", "N 3.141 -0.003 0.009", "N -1.573 -2.719 0.010", "N 1.573 -2.719 0.009", "N -3.141 -0.003 0.009", "N -1.568 2.721 0.010", "N 1.573 0.908 -2.567", "N 0.000 -1.816 -2.567", "N -1.574 0.909 -2.567", "N -1.574 -0.908 2.584", "N 1.574 -0.908 2.584", "N 0.000 1.818 2.584"]}, "run_times": ["r²SCAN relaxation of the perfect crystal, in VASP (2 atoms): 113 s on 16 vCPUs (Intel Xeon).", "r²SCAN relaxation of a fault, with single points of it and of the perfect crystal, in VASP, 2 runs (22 to 40 atoms): 637 to 1,898 s each on 32 vCPUs (AMD EPYC, Intel Xeon).", "a search of a guest's sites and forms on the learned potential PET-MAD (264 atoms): 229 s on 16 vCPUs (Intel Xeon).", "r²SCAN runs of the wide cell without a guest, in VASP, 2 runs (264 atoms): 528 to 8,122 s each on 32 vCPUs (AMD EPYC, Intel Xeon).", "r²SCAN relaxation and single point of a guest at one site, in VASP, 6 runs (264 atoms): 2,810 to 8,553 s each on 32 vCPUs (AMD EPYC, Intel Xeon).", "HSE06 single points on r²SCAN's structures, in VASP, 4 runs (264 atoms): 2,604 to 3,148 s each on 32 vCPUs (AMD EPYC).", "PBEsol search for the perfect crystal's volume, in VASP (2 atoms): 26 s on 16 vCPUs (AMD EPYC).", "PBEsol single points on r²SCAN's structures, in VASP, 4 runs (264 atoms): 443 to 700 s each on 32 vCPUs (AMD EPYC)."]}